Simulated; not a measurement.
{"subject": "Segregation of Mg to the (10-13)[1-210] symmetric tilt boundary of Ru (hcp)", "series": ["Guests at the (10-13)[1-210] symmetric tilt boundary of Ru (hcp), in which the guest changes", "Mg at the grain boundaries of Ru (hcp), in which the boundary changes", "Mg at the (10-13)[1-210] symmetric tilt boundary of hcp metals, in which the host changes"], "method": "Plane-wave PAW r²SCAN, at a cutoff of 450 eV, with no spin–orbit coupling, zero-point energy or entropy. The periodic cell has 132 sites and one guest for every 0.67 nm² of the boundary, 8.1 Å from its images. Its size is fixed, and its second boundary, whose atoms are held, is 13.5 Å away. The learned potential PET-MAD proposed forms at the boundary from 22 starts. r²SCAN relaxed 6 of those forms, mostly the likeliest to be lowest. The perfect crystal, in a cell of 96 sites, was searched likewise. The starts had the guest both on sites and in holes, and an atom that it replaces goes to the perfect crystal. A guest beside a vacancy wasn't tried, and a large one may lie lower there. Relaxations ran to 0.015 eV/Å, looser than the program's default, on 6 k-points with a Gaussian smearing of 0.25 eV. Each energy is a single point on 30 k-points, at a smearing of 0.15 eV, with a search for lower electronic states, extrapolated to no smearing. In those the program solves a few k-points and interpolates to the rest, which isn't its default, and the search's trials take a coarser mesh. The other cells' meshes are about as dense. The other methods are such single points on r²SCAN's lowest structures, scaled to their own volume of Ru: PBEsol (360 eV, lengths × 0.9954) and RPBE (360 eV, lengths × 1.0116). Neighbours are an element's atoms up to 1.25 times as far as its nearest. A segregation energy is a form's energy less that of the guest's lowest form in the perfect crystal, so a negative one means that the boundary binds it. Whether the guest would dissolve or precipitate isn't tested.", "known_errors": "In our tests on 14 cases in metals, twice the area moved the lowest segregation energy by 0.04 eV on average (6% of the mean size, and at most 0.20 eV), and the change in the work of separation by 0.05 eV on average (5% of the mean size, and at most 0.39 eV). Harder searches on other potentials found a form over 0.05 eV lower, in the bulk or at the boundary, in none of 40 random cases, and on the faces in 1 of 40.", "lab_check": "This sort missed its lab check, of segregation energies in metals. Differences between guests' enthalpies in one metal were off by 0.43 eV, or 139% of their measured size. The median of three of our higher-energy boundaries stood for a polycrystal. Ours is the lowest site's energy at 0 K, while a measurement is made hot, and averages over many sites.", "clean_boundary": {"method": "r²SCAN", "crystal": "hcp", "disorientation_deg": 62.47, "energy_J_m2": 0.772, "excess_volume_A": 0.11, "work_of_separation_J_m2": 5.85, "roomiest_hole_radius_A": 2.06, "roomiest_hole_radius_in_the_bulk_A": 1.89, "repeat_in_coincidence_cells": 1, "found_by": "A search of 1,768 trials on interatomic potentials, ranked by the learned PET-MAD, varied the grains' slide, the boundary's number of atoms and its repeat, at the crystal's composition. r²SCAN relaxed the lowest candidates, and this is the lowest of those that ended soundly, or the simplest that ties with it."}, "in_the_perfect_crystal": [{"form": "in place of Ru", "r²SCAN": {"site_without_the_guest": {"neighbours": "12 Ru at a mean 2.67 Å", "Voronoi_volume_A3": 13.5}, "guest_to_neighbours_A": {"Ru": [2.69, 2.69, 2.69, 2.69, 2.69, 2.69, 2.74, 2.74, 2.74, 2.74, 2.74, 2.74]}, "guest_Voronoi_volume_A3": 14.1, "largest_move_of_the_host_A": 0.05, "guest_Bader_charge_e": 1.6}}], "at_the_boundary": [{"form": "in place of Ru, on the plane (the roomiest site)", "such_places_per_nm2": 4.5, "r²SCAN": {"site_without_the_guest": {"neighbours": "12 Ru at a mean 2.73 Å", "Voronoi_volume_A3": 14.6}, "guest_to_neighbours_A": {"Ru": [2.76, 2.76, 2.78, 2.78, 2.78, 2.78, 2.78, 2.78, 2.8, 2.8, 2.8, 2.8]}, "guest_Voronoi_volume_A3": 15.5, "largest_move_of_the_host_A": 0.07, "guest_Bader_charge_e": 1.6}}, {"form": "in place of Ru, 1.3 Å from the plane", "such_places_per_nm2": 9.0, "r²SCAN": {"site_without_the_guest": {"neighbours": "11 Ru at a mean 2.65 Å", "Voronoi_volume_A3": 13.8}, "guest_to_neighbours_A": {"Ru": [2.53, 2.66, 2.67, 2.67, 2.72, 2.72, 2.73, 2.77, 2.77, 2.77, 2.77]}, "guest_Voronoi_volume_A3": 14.7, "largest_move_of_the_host_A": 0.09, "guest_Bader_charge_e": 1.58}}, {"form": "in place of Ru, on the plane (the tightest site)", "such_places_per_nm2": 4.5, "r²SCAN": {"site_without_the_guest": {"neighbours": "12 Ru at a mean 2.67 Å", "Voronoi_volume_A3": 13.4}, "guest_to_neighbours_A": {"Ru": [2.64, 2.65, 2.68, 2.68, 2.68, 2.68, 2.73, 2.73, 2.73, 2.73, 2.79, 2.79]}, "guest_Voronoi_volume_A3": 14.0, "guest_Bader_charge_e": 1.59}}, {"form": "in place of Ru, 2.3 Å from the plane", "such_places_per_nm2": 9.0, "r²SCAN": {"site_without_the_guest": {"neighbours": "12 Ru at a mean 2.69 Å", "Voronoi_volume_A3": 13.7}, "guest_to_neighbours_A": {"Ru": [2.63, 2.7, 2.7, 2.74, 2.74, 2.75, 2.75, 2.75, 2.75, 2.76, 2.78, 2.79]}, "guest_Voronoi_volume_A3": 14.5, "largest_move_of_the_host_A": 0.09, "guest_Bader_charge_e": 1.59}}, {"form": "in place of Ru, 1.3 Å from the plane", "such_places_per_nm2": 9.0, "r²SCAN": {"site_without_the_guest": {"neighbours": "12 Ru at a mean 2.69 Å", "Voronoi_volume_A3": 13.7}, "guest_to_neighbours_A": {"Ru": [2.69, 2.69, 2.71, 2.72, 2.72, 2.72, 2.75, 2.75, 2.77, 2.78, 2.8, 2.8]}, "guest_Voronoi_volume_A3": 14.5, "largest_move_of_the_host_A": 0.1, "guest_Bader_charge_e": 1.6}}, {"form": "in place of Ru, 3.6 Å from the plane", "such_places_per_nm2": 9.0, "r²SCAN": {"site_without_the_guest": {"neighbours": "12 Ru at a mean 2.68 Å", "Voronoi_volume_A3": 13.6}, "guest_to_neighbours_A": {"Ru": [2.68, 2.68, 2.68, 2.7, 2.7, 2.71, 2.75, 2.75, 2.76, 2.76, 2.76, 2.76]}, "guest_Voronoi_volume_A3": 14.3, "largest_move_of_the_host_A": 0.06, "guest_Bader_charge_e": 1.59}}], "cohesion": {"method": "The cell is parted at the weakest cut that was found for the clean boundary (others may be as weak) by 13 Å of vacuum, with a dipole correction, and relaxed. The change in the work of separation is the guest's energy on the faces less that in its lowest form at the boundary (Rice and Wang's measure), so a positive one strengthens it and a negative one embrittles it. This is ideal brittle parting, with no plasticity, and it matters only as far as the guest gathers there. r²SCAN relaxed 3 of the potential's forms on the faces.", "lab_check": "This sort passed its lab check, of the sign of a guest's effect on cohesion in metals. Most of those measurements are loose, and the size of the change is unchecked.", "doubts": ["Some of these results are doubtful; see the notes after them."], "with_the_guest_in_its_lowest_form_on_or_just_under_either_face": {"form": "in place of Ru, 0.2 Å beyond the outermost plane of a face", "r²SCAN": {"site_without_the_guest": {"neighbours": "7 Ru at a mean 2.61 Å"}, "guest_off_that_site_A": 0.43, "guest_to_neighbours_A": {"Ru": [2.8, 2.8, 2.8, 2.8, 2.87, 2.88, 2.88]}, "largest_move_of_the_host_A": 0.07, "guest_Bader_charge_e": 1.44, "change_in_work_function_eV": -0.24, "segregation_energy_eV": -2.13}, "change_in_work_of_separation_eV_per_guest": {"r²SCAN": -1.48, "PBEsol": -1.67, "RPBE": -1.3}, "at_this_coverage": {"r²SCAN": {"J_m2": -0.36, "percent_of_the_clean_work": -6.1}}, "agreement": "The methods agree on the sign. In r²SCAN, PBEsol and RPBE it lowers the work of separation of the boundary. They span 0.37 eV, or 22% of the largest."}, "with_the_guest_left_where_that_cut_finds_it": "the same form", "notes_on_the_results": {"doubts": ["In r²SCAN, on the faces, the cell without the guest is magnetic, which may be an artefact."]}}, "structure": {"about": "The lowest form at the boundary, relaxed in r²SCAN, in Å, from the guest outwards. The boundary is normal to z.", "cell": [[8.112, 0.0, 0.0], [4.056, 8.217, 0.0], [0.0, 0.0, 26.949]], "atoms": "Mg 0.00 0.00 0.00; Ru 0.00 2.45 -1.28; Ru 0.00 2.45 1.28; Ru 2.77 -0.07 0.00; Ru -1.36 0.42 -2.39; Ru -1.36 0.42 2.39; Ru -2.78 -0.07 0.00; Ru 1.36 0.41 -2.39; Ru 1.36 0.41 2.39; Ru -1.36 -2.03 -1.36; Ru -1.36 -2.03 1.36; Ru 1.36 -2.03 -1.36; Ru 1.36 -2.04 1.36; Ru -2.69 2.39 -1.25; Ru -2.69 2.39 1.25; Ru 2.69 2.39 1.25; Ru 2.69 2.39 -1.25; Ru 0.00 -3.82 0.00; Ru 0.00 -1.63 -3.57; Ru 0.00 -1.63 3.57; Ru 0.00 2.14 3.84; Ru 0.00 2.14 -3.84; Ru 4.06 0.39 2.32; Ru 4.06 0.39 -2.32; Ru -2.69 -3.85 0.00; Ru -4.06 -2.01 -1.34; Ru -4.05 -2.02 1.35; Ru -2.70 -1.61 -3.59; Ru -2.70 -1.62 3.59; Ru 2.71 -1.61 3.59; Ru 2.71 -1.61 -3.59; Ru 0.00 -4.07 -2.61; Ru 0.00 -4.07 2.61; Ru -2.71 2.14 3.85; Ru -2.71 2.14 -3.85; Ru 2.71 2.14 3.85; Ru 2.71 2.14 -3.85; Ru -1.35 0.14 -5.02; Ru -1.35 0.14 5.02; Ru 1.36 0.14 -5.02; Ru 1.36 0.14 5.02; Ru -2.69 -4.04 -2.62; Ru -2.69 -4.04 2.62; Ru -1.35 -3.62 -4.82; Ru -1.35 -3.62 4.82; Ru 1.35 -3.62 4.82; Ru 1.35 -3.62 -4.82; Ru 4.06 0.14 -5.01; Ru 4.06 0.14 5.01; Ru 0.00 -1.85 -6.23; Ru 0.00 -1.85 6.23; Ru -5.41 -3.85 0.00; Ru -1.35 2.59 -6.04; Ru -1.35 2.59 6.04; Ru 1.35 2.59 6.04; Ru 1.35 2.59 -6.04; Ru -2.70 -1.85 -6.24; Ru -2.70 -1.85 6.24; Ru 2.70 -1.85 -6.24; Ru 2.70 -1.85 6.24; Ru -5.42 -4.04 -2.62; Ru -5.42 -4.04 2.62; Ru -4.05 -3.63 -4.82; Ru -4.05 -3.63 4.82; Ru 0.00 0.59 -7.25; Ru 0.00 0.59 7.25; Ru 4.06 2.59 6.04; Ru 4.06 2.59 -6.04; Ru -2.70 0.59 -7.26; Ru -2.70 0.59 7.26; Ru 2.71 0.59 7.26; Ru 2.71 0.59 -7.26; Ru 1.35 -3.84 -7.45; Ru -1.35 -3.84 -7.45; Ru 1.35 -3.85 7.45; Ru -1.35 -3.85 7.45; Ru -1.35 -1.40 8.48; Ru -1.35 -1.40 -8.48; Ru 1.35 -1.40 8.48; Ru 1.35 -1.40 -8.48; Ru -1.35 2.37 -8.66; Ru -1.35 2.36 8.66; Ru 1.35 2.37 -8.66; Ru 1.35 2.37 8.66; Ru -4.06 -3.85 -7.44; Ru -4.06 -3.85 7.44; Ru -4.05 -1.40 8.48; Ru -4.05 -1.40 -8.48; Ru 4.06 2.37 -8.66; Ru 4.06 2.37 8.66; Ru 0.00 0.36 -9.90; Ru 0.00 0.36 9.90; Ru 0.00 -3.40 9.64; Ru 0.00 -3.40 -9.64; Ru -2.70 0.36 -9.90; Ru 2.70 0.36 -9.90; Ru -2.70 0.36 9.90; Ru 2.70 0.36 9.90; Ru -2.70 -3.40 -9.64; Ru -2.70 -3.39 9.64; Ru 0.00 2.80 10.86; Ru 0.00 2.80 -10.86; Ru 1.35 -1.66 -11.15; Ru -1.35 -1.66 -11.15; Ru 1.35 -1.66 11.16; Ru -1.35 -1.66 11.16; Ru 2.71 2.80 10.86; Ru 2.70 2.80 -10.86; Ru -5.41 -3.39 9.64; Ru -5.41 -3.40 -9.64; Ru -4.06 -1.66 11.15; Ru -4.06 -1.66 -11.15; Ru -1.35 0.74 12.14; Ru 1.35 0.74 12.14; Ru -1.35 0.74 -12.14; Ru 1.35 0.74 -12.14; Ru 5.41 2.80 10.86; Ru 5.41 2.80 -10.86; Ru 0.00 -3.67 -12.22; Ru 0.00 -3.67 12.22; Ru 4.06 0.74 12.14; Ru 4.06 0.74 -12.14; Ru -2.70 -3.67 -12.22; Ru -2.70 -3.67 12.22; Ru 0.00 -1.19 13.47; Ru 0.00 2.58 13.47; Ru -2.70 -1.19 13.47; Ru 2.71 -1.19 13.47; Ru -5.41 -3.67 -12.22; Ru -5.41 -3.67 12.22; Ru -2.70 2.58 13.47; Ru 2.71 2.58 13.47"}, "run_times": ["relaxations with the learned potential PET-MAD, which propose the guest's sites, 3 runs (96 to 132 atoms): 108 to 184 s each on 16 vCPUs (AMD EPYC).", "r²SCAN relaxation, 13 runs (96 to 132 atoms): 79 to 1,318 s each on 8 vCPUs (AMD EPYC, Intel Xeon).", "r²SCAN single point, with a search for lower electronic states, in the DFT code, 2 runs (96 atoms): 659 to 940 s each on 8 vCPUs (AMD EPYC).", "PBEsol stresses of the perfect crystal, for its lattice, in the DFT code (2 atoms): 13 s on 16 vCPUs (AMD EPYC).", "PBEsol single point, with a search for lower electronic states, in the DFT code, 2 runs (96 atoms): 295 to 524 s each on 8 vCPUs (AMD EPYC).", "RPBE stresses of the perfect crystal, for its lattice, in the DFT code (2 atoms): 13 s on 16 vCPUs (AMD EPYC).", "RPBE single point, with a search for lower electronic states, in the DFT code, 2 runs (96 atoms): 255 to 460 s each on 8 vCPUs (AMD EPYC).", "r²SCAN single point, with a search for lower electronic states, in the DFT code, 7 runs (132 atoms): 690 to 2,343 s each on 16 vCPUs (AMD EPYC, Intel Xeon, Intel Xeon 6975P-C).", "PBEsol single point, with a search for lower electronic states, in the DFT code, 2 runs (132 atoms): 22 to 39 s each on one H100.", "PBEsol single point, with a search for lower electronic states, in the DFT code, 2 runs (132 atoms): 26 to 39 s each on one H200.", "RPBE single point, with a search for lower electronic states, in the DFT code, 2 runs (132 atoms): 24 to 40 s each on one H100.", "RPBE single point, with a search for lower electronic states, in the DFT code, 2 runs (132 atoms): 26 to 37 s each on one H200.", "r²SCAN relaxation, 4 runs (132 to 133 atoms): 15 to 22 s each on one H100.", "r²SCAN single point, with a search for lower electronic states, in the DFT code (132 atoms): 282 s on one H200.", "r²SCAN single point, with a search for lower electronic states, in the DFT code, 2 runs (132 atoms): 258 to 325 s each on one H100."]}